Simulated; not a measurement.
{"interface": "coincidence interface of Al3Sc(111) with N-terminated wurtzite AlN(000-1)", "series": ["Clean interfaces of Al3Sc(111) with liners and caps", "Clean interfaces of conductors with N-terminated wurtzite AlN(000-1)"], "method": "Plane-wave PAW r²SCAN in our DFT code, at 0 K, with a smooth cutoff centred on 510 eV. The cell is a superlattice of 212 atoms and 116 Å², with no vacuum. The wire, Al3Sc, has its own lattice, and its partner is strained to fit. The atoms and the period were relaxed with 2×2 k-points in the plane and 0.25 eV of Gaussian smearing. The works are from single points with 4×4 k-points and 0.2 eV, extrapolated to no smearing, each with a search for lower electronic states, magnetic ones included. The superlattice's k-points are staggered along z on purpose, for which our DFT code can warn of an asymmetric mesh. A parted cell has 13 Å of vacuum and a dipole correction, and was shaken and relaxed, with the atoms at the superlattice's second interface held. No reconstruction of a bare face was searched for. r²SCAN+rVV10, PBEsol and RPBE are single points on those structures, scaled to their own volumes of Al3Sc.", "search": "The learned potentials PET-MAD-XS and PET-MAD proposed forms of a slab, in three independent searches. They made 96 relaxations and 176 short anneals, over translations of one crystal and over the number of Al3Sc formula units at the interface. DFT's low forms then had 8 anneals of 20 ps on another learned potential. The orientation and the partner's termination were chosen, and not searched. The interface was kept sharp, so mixing and reaction weren't tried. The wire's termination was chosen too, and it kept its formula, though a real interface may be richer in one of its elements. r²SCAN relaxed 15 of the forms. The lowest (on the finer mesh, where several were close), or a more symmetric one within 0.03 eV of it, was closed into the superlattice, whose second interface is as cut. That was relaxed again when shaken, and with the wire's unlike atoms exchanged as the potential proposed. That led to a lower form once, and the last is given.", "known_errors": "On the same structures of nine interfaces with small repeats and no magnetic metal, two of them with compound wires, VASP's r²SCAN (with rVV10 for one), on other k-points, gave works of separation within 0.05 J/m², and within 1.4%, of our DFT code's. In 12 interfaces with elemental wires that were drawn at random, and in five on SiO2, further anneals of twice the length, from another seed, found no form over 0.05 eV lower. No conductor's thickness was tested. A real liner is often amorphous, off its formula, oxidised or mixed with the wire, and a small cell has no widely spaced misfit dislocations.", "lab_check": "This sort missed its lab check, of works of adhesion. Differences between pairs were off by 1.35 J/m², or 143% of their measured size. Ours was the weakest of the one to three interfaces that we calculated for a pair. Those are at 0 K, and their bare faces can be far more reactive than real ones, while most measurements were made hot.", "doubts": ["Some of these results are doubtful; see the notes after them."], "works": {"about": "The work of adhesion parts the two materials, and leaves a perfect face of Al3Sc, for which any atoms come from or go to its bulk. Where the interface had moved the partner's atoms far, its face was also relaxed as cut, and the lower one counts. The work of separation leaves each face with the atoms that it had at the interface, in the nearest minimum, which needn't be their lowest. The last work parts the wire itself, and leaves its 13 nearest atoms in the cell on the partner, in the nearest minimum.", "work_of_adhesion_J_m2": {"r²SCAN": 3.15, "r²SCAN+rVV10": 3.48, "PBEsol": 3.33, "RPBE": 2.63}, "work_of_separation_J_m2": {"r²SCAN": 3.52, "r²SCAN+rVV10": 3.87, "PBEsol": 3.73, "RPBE": 2.98}, "work_of_parting_within_the_wire_J_m2": {"r²SCAN": 1.97, "r²SCAN+rVV10": 2.27, "PBEsol": 2.13, "RPBE": 1.66}, "weaker_cut_by_the_works_of_separation_and_of_parting": {"within the wire": ["r²SCAN", "r²SCAN+rVV10", "PBEsol", "RPBE"]}}, "r²SCAN": {"surface_cells_of_wire_and_partner": [4, 13], "angle_between_their_shortest_lattice_vectors_deg": 13.9, "wire_strain_percent": 0, "partner_principal_strains_percent": [3.2, 3.2], "wire_thickness_A": 16.5, "partner_thickness_A": 10.2, "wire_atoms_in_a_full_layer": 16, "wire_atoms_added_at_the_interface": 12, "wires_outer_layers": [{"atoms": 13, "spacing_from_the_partners_first_layer_A": 1.99}], "pairs_across_the_interface": {"Al-Al": {"shortest_A": 2.93}, "Al-N": {"shortest_A": 1.93, "within_2.3_A": {"pairs_per_nm2": 7.8, "mean_A": 1.95}}, "Sc-Al": {"shortest_A": 3.04, "within_3.49_A": {"pairs_per_nm2": 10.4, "mean_A": 3.22}}, "Sc-N": {"shortest_A": 2.09, "within_2.89_A": {"pairs_per_nm2": 3.5, "mean_A": 2.11}}}, "layers": {"the wire's first layer": {"Al": {"atoms": 9, "bader_charge_e": 0.18, "range_of_heights_A": 0.12}, "Sc": {"atoms": 4, "bader_charge_e": 1.4, "range_of_heights_A": 0.34}}, "the partner's first layer": {"N": {"atoms": 13, "bader_charge_e": -2.48, "range_of_heights_A": 0.24}}, "the wire's middle": {"Al": {"atoms": 12, "bader_charge_e": -0.43}, "Sc": {"atoms": 4, "bader_charge_e": 1.27}}, "the partner's middle": {"Al": {"atoms": 26, "bader_charge_e": 2.5}, "N": {"atoms": 26, "bader_charge_e": -2.5}}}, "work_functions_of_the_bare_faces_eV": {"wire": 4.38}, "sum_of_the_sizes_of_the_atoms_moments_muB": {"joined": 0.0, "parted between the materials": 6.4, "parted within the wire": 3.4}, "with_more_or_fewer_of_the_wires_atoms": {"about": "These are on the relaxations' mesh, with atoms taken from or given to bulk Al3Sc. The search's slabs have only about 8 Å of the wire, with a free face, and could slide and rebuild. They're from before the exchanges, which were tried only on the chosen form.", "lowest_slab_found_by_atoms_added_eV": {"-8": 1.4, "-4": 0.0, "0": 2.92, "+12": 0.11, "+16": 3.17}}}, "structure": {"about": "The superlattice's repeat, relaxed in r²SCAN, in Å. The interface is at z = 13.34, with the wire below it, and x is the wire's [10-1].", "cell": [[11.558, 0.0, 0.0], [-5.779, 10.01, 0.0], [0.436, -1.821, 26.687]], "atoms": ["Al 4.693 9.737 0.526", "Al 0.330 7.241 0.528", "Al 4.672 4.712 0.528", "Al -1.109 9.731 0.540", "Al -3.991 9.739 0.540", "Al 3.235 2.221 0.540", "Al 6.109 7.214 0.543", "Al 1.807 9.730 0.543", "Al 1.778 4.747 0.544", "Al 9.032 2.221 0.581", "Al 7.552 4.710 0.582", "Al -1.112 4.746 0.583", "Sc 6.129 2.192 0.586", "Sc 3.232 7.231 0.587", "Sc 0.366 2.248 0.588", "Sc -2.580 7.239 0.590", "Sc 0.345 5.573 2.921", "Sc 3.231 0.557 2.921", "Al 6.125 0.551 2.921", "Al 1.789 3.066 2.921", "Sc 6.110 5.559 2.921", "Sc 9.019 0.548 2.921", "Al -3.999 8.063 2.922", "Al 4.676 3.052 2.925", "Al 3.228 5.565 2.926", "Al -1.109 8.068 2.926", "Al 0.348 0.560 2.926", "Al 1.792 8.066 2.927", "Al 4.675 8.060 2.927", "Al 7.569 3.054 2.949", "Al -2.554 5.561 2.950", "Al -1.101 3.065 2.950", "Sc 3.227 3.899 5.279", "Sc 0.348 8.899 5.280", "Sc 6.119 8.892 5.281", "Al 4.682 1.394 5.287", "Al 1.780 1.395 5.288", "Al -2.548 8.891 5.289", "Al 7.577 1.380 5.301", "Al 0.346 3.909 5.303", "Al 7.551 6.392 5.303", "Al 4.669 6.397 5.304", "Al 1.790 6.402 5.304", "Al 3.234 8.893 5.304", "Al 6.116 3.898 5.305", "Al 10.454 1.385 5.305", "Al -1.097 6.398 5.306", "Sc 9.010 3.894 5.344", "Al 3.260 2.182 7.659", "Al 4.623 -0.280 7.660", "Al 1.810 -0.229 7.662", "Sc 6.172 2.199 7.664", "Sc 0.338 2.282 7.669", "Sc -2.595 7.199 7.669", "Al 4.695 4.706 7.671", "Al 0.314 7.225 7.672", "Al 10.465 -0.250 7.674", "Al 7.531 -0.302 7.696", "Al 1.826 4.709 7.696", "Al 6.118 7.273 7.698", "Sc 3.232 7.230 7.709", "Al 7.560 4.724 7.721", "Al 9.016 2.221 7.721", "Al -1.102 4.734 7.721", "Al 4.717 2.888 9.914", "Al -1.274 8.115 9.921", "Al 0.464 0.678 9.922", "Al -4.056 8.319 10.028", "Al 5.933 0.379 10.029", "Al 2.036 2.988 10.030", "Al 1.715 8.015 10.055", "Al 3.311 5.523 10.059", "Al 4.671 8.154 10.061", "Sc 0.394 5.479 10.101", "Sc 8.910 0.551 10.104", "Sc 6.169 5.649 10.104", "Al 7.569 3.059 10.133", "Al -1.111 3.059 10.141", "Al -2.545 5.553 10.142", "Sc 3.237 0.557 11.971", "Sc 0.005 8.401 12.302", "Sc 3.841 3.843 12.303", "Sc 0.081 -0.561 12.315", "Al -3.209 7.348 12.328", "Al 0.783 2.712 12.345", "Al 6.364 1.579 12.347", "Al 1.945 6.207 12.436", "Al 4.764 6.629 12.437", "Al 7.423 4.436 12.438", "Al -1.264 4.972 12.438", "Al 9.331 2.222 12.445", "Al 2.987 8.861 12.449", "N 3.238 0.549 14.161", "N -3.419 7.455 14.266", "N 0.980 2.855 14.289", "N 6.371 1.344 14.294", "N -1.195 5.162 14.359", "N 7.237 4.418 14.360", "N -0.305 8.267 14.361", "N 4.101 3.639 14.363", "N 9.449 2.076 14.370", "N 1.896 5.939 14.381", "N 5.013 6.704 14.382", "N 0.129 -0.241 14.386", "N 8.572 -0.979 14.403", "Al 2.775 2.319 14.802", "Al 5.002 0.065 14.806", "Al 1.939 -0.738 14.807", "Al -1.631 6.972 14.842", "Al 5.887 3.140 14.845", "Al 6.789 6.209 14.853", "Al 0.579 4.653 14.858", "Al -0.334 1.555 14.870", "Al -2.542 3.882 14.874", "Al 8.125 0.805 14.885", "Al 1.464 7.738 14.892", "Al 4.564 8.492 14.899", "Al 3.671 5.435 14.899", "N 2.784 2.324 16.717", "N 5.004 0.057 16.724", "N 1.931 -0.741 16.724", "N -1.655 6.969 16.749", "N 5.902 3.126 16.751", "N 6.798 6.213 16.756", "N 0.578 4.643 16.763", "N 1.451 7.731 16.783", "N 4.565 8.497 16.793", "N 3.677 5.426 16.794", "N -0.328 1.578 16.796", "N -2.541 3.880 16.803", "N 8.123 0.816 16.810", "Al 0.142 -0.242 17.265", "Al 4.115 3.618 17.278", "Al -0.326 8.263 17.279", "Al -1.193 5.180 17.283", "Al 7.224 4.419 17.286", "Al 6.325 1.335 17.286", "Al 1.033 2.856 17.289", "Al 3.236 0.550 17.293", "Al -3.424 7.479 17.299", "Al 8.563 -1.008 17.301", "Al 5.020 6.705 17.311", "Al 1.897 5.937 17.311", "Al 9.459 2.091 17.341", "N 0.141 -0.251 19.172", "N 6.315 1.331 19.182", "N -1.185 5.192 19.183", "N 7.218 4.438 19.189", "N 4.126 3.622 19.189", "N 1.059 2.852 19.189", "N -0.324 8.261 19.195", "N 3.232 0.550 19.199", "N 8.546 -1.021 19.199", "N -3.429 7.478 19.205", "N 1.896 5.931 19.210", "N 5.012 6.710 19.211", "N 9.463 2.091 19.334", "Al 8.043 0.739 19.683", "Al -0.213 1.537 19.683", "Al -2.565 3.995 19.684", "Al 3.678 5.420 19.734", "Al 5.904 3.138 19.739", "Al 4.554 8.502 19.739", "Al -1.647 6.978 19.743", "Al 5.002 0.038 19.745", "Al 1.910 -0.743 19.746", "Al 0.583 4.639 19.748", "Al 1.437 7.708 19.767", "Al 6.776 6.226 19.775", "Al 2.826 2.345 19.775", "Al 9.463 2.091 21.524", "N 8.093 0.797 21.587", "N -0.288 1.554 21.588", "N -2.540 3.924 21.591", "N 3.678 5.422 21.628", "N 5.932 3.157 21.632", "N 4.521 8.515 21.634", "N 0.586 4.606 21.641", "N 5.020 0.044 21.645", "N -1.651 6.960 21.646", "N 1.896 -0.734 21.646", "N 1.432 7.695 21.701", "N 2.839 2.342 21.706", "N 6.767 6.238 21.708", "Al -0.340 8.261 22.237", "Al 6.345 1.363 22.238", "Al 3.240 0.523 22.241", "Al -3.413 7.491 22.241", "Al 4.947 6.727 22.242", "Al 0.093 -0.245 22.242", "Al -1.172 5.153 22.244", "Al 1.919 5.875 22.246", "Al 4.173 3.673 22.249", "Al 8.540 -0.987 22.253", "Al 7.252 4.425 22.260", "Al 1.031 2.829 22.266", "Al 2.216 -0.417 24.783", "Al 5.123 -0.433 24.786", "Al -2.120 7.066 24.789", "Al 3.720 7.064 24.816", "Al 2.209 4.629 24.821", "Al 5.075 4.538 24.823", "Al 10.939 -0.405 24.853", "Al 6.552 2.018 24.858", "Al -0.712 4.599 24.859", "Sc 6.587 7.032 24.880", "Sc 3.612 2.074 24.883", "Al 8.050 -0.421 24.884", "Sc 0.801 7.121 24.885", "Al 0.740 2.106 24.886", "Al 7.989 4.525 24.888", "Sc 9.444 2.069 24.973"]}, "notes_on_the_results": {"doubts": ["The searches didn't all end on one form, so a lower one may have been missed.", "For the cell that is parted in the wire our DFT code warned of lost_moment (in PBEsol)."]}, "run_times": ["search for the interface's forms with the learned potentials PET-MAD-XS and PET-MAD, 3 runs (168 atoms): 966 to 1,358 s each on 16 vCPUs (AMD EPYC, Intel Xeon).", "r²SCAN relaxation of a bulk crystal, in our DFT code, 2 runs (4 atoms): 8 to 11 s each on 8 vCPUs (AMD EPYC).", "r²SCAN relaxation, in our DFT code, 9 runs (160 to 180 atoms): 47 to 102 s each on 16 vCPUs (AMD EPYC).", "r²SCAN relaxation, in our DFT code, 9 runs (164 to 212 atoms): 9 to 20 s each on one H200.", "anneals by molecular dynamics, and relaxations with a learned potential, and not DFT, 2 runs (164 to 180 atoms): 416 to 426 s each on one shared H100.", "r²SCAN single point, in our DFT code, 4 runs (164 to 180 atoms): 9 to 11 s each on one H200.", "r²SCAN single point, in our DFT code, 15 runs (164 to 212 atoms): 10 to 159 s each on one H100.", "search for the second interface's translation with the learned potential PET-MAD (212 atoms): 277 s on 8 vCPUs (AMD EPYC).", "search for rearranged first layers with the learned potential PET-MAD, 2 runs (212 atoms): 276 to 503 s each on 16 vCPUs (AMD EPYC).", "search for exchanges of unlike atoms with the learned potential PET-MAD, 2 runs (212 atoms): 280 to 289 s each on 16 vCPUs (AMD EPYC).", "r²SCAN relaxation, in our DFT code, 5 runs (200 to 212 atoms): 37 to 121 s each on 32 vCPUs (AMD EPYC, Intel Xeon).", "r²SCAN relaxation, in our DFT code, 21 runs (200 to 212 atoms): 9 to 59 s each on one H100.", "r²SCAN+rVV10 relaxation of a bulk crystal, in our DFT code (4 atoms): 12 s on 8 vCPUs (AMD EPYC).", "r²SCAN+rVV10 single point, in our DFT code, 4 runs (200 to 212 atoms): 39 to 138 s each on one H100.", "PBEsol relaxation of a bulk crystal, in our DFT code (4 atoms): 10 s on 8 vCPUs (AMD EPYC).", "PBEsol single point, in our DFT code, 4 runs (200 to 212 atoms): 29 to 89 s each on one H100.", "RPBE relaxation of a bulk crystal, in our DFT code (4 atoms): 9 s on 8 vCPUs (AMD EPYC).", "RPBE single point, in our DFT code, 4 runs (200 to 212 atoms): 25 to 95 s each on one H100."]}